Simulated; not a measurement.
{"material": "Amm2 BaTiO₃(010) on Pnma LaCrO₃(100)", "family": "junctions of semiconductors and insulators", "design": {"substrate": "LaCrO3", "film": "BaTiO3 Amm2", "fit": 1}, "method": "One abrupt interface between two stoichiometric slabs in vacuum, at 0 K, with the film strained to the substrate. Indices are on the axes of each space group's standard setting. Each crystal was relaxed beforehand in r²SCAN+rVV10 in VASP. The learned potential PET-MAD ranked its faces and endings, and with D3 chose the arrangement, and but for magnetic metals and some other magnets set the film's thinning and inner displacements and each slab's far face, which DFT holds as they are. r²SCAN+rVV10 in our DFT code (PAW, 480 eV, dipole correction) relaxed up to 6 Å on each side of the interface, and the same atoms of each slab alone, for up to three pairs of endings. The values are those of the pair with the highest work of separation less the cost of its two cuts, which is the potential's less what the bare slabs gain in DFT. Band edges are those of the unstrained bulk crystals in HSE06, plus any spin–orbit shift from r²SCAN in VASP, lined up by the atoms' potentials in each slab's middle, and followed to the interface along any field there.", "check_against_measurements": {"summary": "The valence offsets were compared with published measurements on 103 pairs, whatever face was measured, and the conduction offsets on 40, many of them derived from measured gaps. They were 0.91 and 0.93 eV off (root mean square). Half of the valence offsets were within 0.38 eV, but 19 missed by over 1 eV, and the worst by 3.9 eV. Sorted afterwards, those with a face that is said to be made neutral by a partly filled plane, or with a warning of a field, did no better than predicting no change, and those with a gap of over 6 eV were about 1.2 eV off. The work and the dipole are unchecked. About a fifth of the library was added after this comparison: most of its magnets, ordered alloys and semimetals, every crystal of over 24 atoms, and those with Pr, Nd or a noble gas.", "properties": {"valence offset": {"bar": "missed, with a mean error in a change of 0.92 eV, against a bar of 0.35 and 1.76 for predicting no change", "least_change_taken_as_resolved": "0.95 eV"}, "conduction offset": {"bar": "missed, with a mean error in a change of 0.70 eV, against a bar of 0.35 and 1.42 for predicting no change", "least_change_taken_as_resolved": "0.95 eV"}}}, "warnings": ["HSE06 can miss a magnet's gap by over 1 eV. It makes those of iron(III)'s and chromium(III)'s oxides too wide, and those of manganese(II)'s compounds too narrow.", "Nothing tests how far the two crystals would react in time, or whether this interface could be grown. Other faces, endings or oxygen contents can give very different values."], "caution": "Some of these results are doubtful; see the notes after them.", "substrate": {"formula": "LaCrO3", "space_group": "Pnma", "lattice_lengths_A": [5.47, 7.74, 5.513], "face": "(100)", "cells_in_the_ending": 1, "outer_planes_before_relaxing": "O₂, La₂Cr₂O₂ at 1.2 Å, O₄ at 2.6 Å (the cut goes through a plane of O₄, and leaves it partly filled, with O₂)", "on_the_relaxed_bare_face": "each element's outermost atom lies at a depth of 0.0 Å for O, 0.9 Å for La and 1.0 Å for Cr", "space_group_note": "The group is that without the spins. The cell was relaxed in a magnetic order of lower symmetry.", "hse06_gap_eV": 4.41, "r2scan_rvv10_gap_without_spin_orbit_coupling_eV": 2.45, "spin_orbit_coupling_included": false, "bare_ionisation_energy_eV": 6.35, "bare_electron_affinity_eV": 1.94}, "film": {"formula": "BaTiO3", "space_group": "Amm2", "lattice_lengths_A": [3.972, 5.668, 5.683], "face": "(010)", "cells_in_the_ending": 1, "outer_planes_before_relaxing": "O, BaTiO at 1.4 Å, O₂ at 2.8 Å (the cut goes through a plane of O₂, and leaves it partly filled, with O)", "on_the_relaxed_bare_face": "each element's outermost atom lies at a depth of 0.0 Å for O, 1.1 Å for Ba and 1.3 Å for Ti", "note": "The lattice lengths are the unstrained crystal's, and the bare levels the strained film's.", "hse06_gap_eV": 3.52, "r2scan_rvv10_gap_without_spin_orbit_coupling_eV": 2.44, "spin_orbit_coupling_included": true, "bare_ionisation_energy_eV": 7.16, "bare_electron_affinity_eV": 3.64}, "fit": "2 cells of BaTiO₃(010) on 1 of LaCrO₃(100), with [001] along [001], in 42.7 Å² and 140 atoms; the film is strained by −2.6% and −3.0% in the plane and +1.6% along its normal", "values": {"valence_offset_eV": -0.85, "conduction_offset_eV": -1.74, "work_of_separation_J_per_m2": 3.32, "shortest_distance_across_A": 1.97, "interface_dipole_eV": -0.04, "alignment": "staggered (type II), with the lower conduction edge in BaTiO₃ and the higher valence edge in LaCrO₃"}, "standard_errors": {"work_of_separation_J_per_m2": 0.01, "valence_offset_eV": 0.02, "conduction_offset_eV": 0.02, "interface_dipole_eV": 0.08, "shortest_distance_across_A": 0.01}, "definitions": {"valence_offset_eV": "The film's valence edge less the substrate's.", "conduction_offset_eV": "The film's conduction edge less the substrate's.", "work_of_separation_J_per_m2": "The energy to part the interface into two relaxed slabs, with the film still strained.", "shortest_distance_across_A": "The shortest distance between an atom of the substrate and one of the film.", "interface_dipole_eV": "How far joining raises the film's levels against the substrate's, from where a common vacuum level puts them.", "standard_errors": "Rough allowances for tied endings, a field in a slab, charge in r²SCAN's bands or a semimetal's gap on the k-mesh. They aren't statistical, and leave out the method's own error."}, "search": ["the learned potential PET-MAD, with D3's dispersion, relaxed 48 placings of 2 pairs of endings, and has a work of separation of 3.10 J/m² for this one", "LaCrO₃ ends, before relaxing and in one cell of its face, in O₂, La₂Cr₂O₂ at 1.2 Å, O₄ at 2.6 Å (the cut goes through a plane of O₄, and leaves it partly filled, with O₂)", "BaTiO₃ ends, before relaxing and in one cell of its face, in O, BaTiO at 1.4 Å, O₂ at 2.8 Å (the cut goes through a plane of O₂, and leaves it partly filled, with O)", "the potential has no spin, and was given Ga in place of Cr"], "other_endings": ["in the same DFT with LaCrO₃ ending in O₂, La₂Cr₂O₂ at 1.5 Å, O₄ at 2.9 Å (the cut goes through a plane of O₄, and leaves it partly filled, with O₂), which ranks 0.03 J/m² behind: valence offset −0.90 eV, conduction offset −1.79 eV, dipole −0.20 eV and work of separation 3.30 J/m², with a bare ionisation energy of 6.46 eV for LaCrO₃ and Ti–O nearest across (its joined cell's furthest atom, of O, moved 2.61 Å; less sure, for a rearranged joined cell)", "another pair of endings ties with the first, in this ranking or in the potential's alone, so its values could have come first"], "bonding": "shortest distance across 1.97 Å (O–Cr, the film's atom first); contacts within 1.17 times their covalent radii and 0.7 Å of both atoms' shortest: O–Cr 4.7 per nm² at 1.97 Å, Ti–O 4.7 per nm² at 1.98–1.99 Å, O–La 9.4 per nm² at 2.67–2.80 Å, Ba–O 4.7 per nm² at 2.87–2.89 Å", "magnetism": ["bulk LaCrO₃ is antiferromagnetic, with 2.7 µB on Cr, which came lowest from 4 collinear starts in VASP's r²SCAN before it was relaxed, by 28 meV for each magnetic atom; longer and non-collinear orders weren't tried, and the real crystal's may differ", "in our DFT code's spheres, which differ from VASP's, its magnetic atoms nearest the interface have 2.3 µB on Cr, against 2.2 µB on Cr at the bare face; inside the slab they have 2.3 µB on Cr", "LaCrO₃'s cells are counted as magnetic ones, and its slab's moments needn't cancel", "LaCrO₃'s edges leave out spin–orbit coupling", "with spins started as in the bulk, the joined cell has 0.0 µB, and its parts 0.0"], "moments_of_the_structures_atoms_bohr_magnetons": [-0.04, 0.04, -0.0, 0.0, 2.24, -2.24, 0.0, -0.0, -0.01, 0.0, -0.0, -0.0, 0.0, 0.0, -2.3, 2.3, -0.0, 0.0, 0.0, -0.0, -0.01, 0.01, -0.0, -0.0, 2.32, -2.32, 0.0, -0.0, -0.0, 0.0, 0.0, -0.0, 0.0, 0.0, -2.32, 2.32, -0.0, -0.0, 0.0, -0.0, 0.0, -0.0, 0.0, -0.0, 2.31, -2.31, 0.0, 0.0, 0.0, -0.0, 0.0, -0.0, -0.0, 0.0, -2.3, 2.3, -0.0, -0.0, 0.0, -0.0, 0.0, -0.0, -0.0, -0.0, 2.28, -2.28, 0.0, 0.0, -0.01, 0.01, 0.0, 0.0, 0.0, 0.0, 0.0, 0.0, -0.0, -0.0, 0.0, -0.0, 0.0, 0.0, -0.0, 0.0, -0.0, -0.0, -0.0, -0.0, 0.0, -0.0, -0.0, -0.0, -0.0, -0.0, -0.0, -0.0, -0.0, -0.0, -0.0, 0.0, 0.0, -0.0, -0.02, 0.0, -0.01, 0.0, 0.0, -0.0, 0.0, 0.0, 0.0, -0.0, -0.0, 0.0, 0.0, 0.0, -0.0, 0.0, 0.0, 0.0, 0.0, -0.0, 0.0, 0.0, 0.0, 0.0, 0.0, 0.0, 0.0, 0.0, 0.0, 0.0, 0.0, 0.0, -0.0, -0.0, 0.0, 0.02, 0.0, 0.01], "structure": {"cell_A": [[5.513, 0.0, 0.0], [0.0, 7.74, 0.0], [0.0, 0.0, 51.84]], "symbols": "O O La O Cr Cr O La O O O O La O Cr Cr O La O O O O La O Cr Cr O La O O O O La O Cr Cr O La O O O O La O Cr Cr O La O O O O La O Cr Cr O La O O O O La O Cr Cr O La O O O Ba Ti O O O Ba Ti O O O Ba Ti O O O Ba Ti O O O Ba Ti O O O Ba Ti O O O Ba Ti O O O Ba Ti O O O Ba Ti O O O Ba Ti O O O Ba Ti O O O Ba Ti O O O Ba Ti O O O Ba Ti O O", "substrate_atoms": 70, "positions_from_the_learned_potential_A": [[3.78, 0.08, 6.58], [3.78, 3.79, 6.58], [2.92, 5.81, 7.44], [0.41, 1.94, 7.42], [5.37, 3.8, 7.62], [5.37, 0.08, 7.62], [5.37, 5.8, 7.6], [2.81, 1.94, 7.65], [1.53, 7.53, 8.7], [1.53, 4.08, 8.7], [4.35, 0.26, 9.21], [4.34, 3.6, 9.21], [0.09, 5.8, 10.15], [2.4, 1.93, 10.3], [2.76, 3.86, 10.31], [2.76, 0.01, 10.31], [3.11, 5.8, 10.28], [0.0, 1.93, 10.49], [1.26, 7.45, 11.56], [1.26, 4.16, 11.56], [4.0, 0.29, 11.84], [4.0, 3.58, 11.84], [2.73, 5.8, 12.97], [0.38, 1.94, 13.04], [0.0, 3.87, 13.08], [0.0, 0.0, 13.08], [5.13, 5.8, 13.12], [2.78, 1.94, 13.19], [1.51, 7.45, 14.32], [1.51, 4.16, 14.32], [4.27, 0.29, 14.58], [4.27, 3.58, 14.58], [0.03, 5.8, 15.7], [2.37, 1.94, 15.77], [2.76, 3.87, 15.81], [2.76, 0.0, 15.81], [3.14, 5.8, 15.86], [5.49, 1.94, 15.93], [1.25, 7.45, 17.05], [1.25, 4.16, 17.05], [4.0, 0.29, 17.31], [4.0, 3.58, 17.31], [2.73, 5.8, 18.44], [0.38, 1.94, 18.51], [0.0, 3.87, 18.55], [0.0, 0.0, 18.55], [5.13, 5.8, 18.59], [2.78, 1.94, 18.66], [1.49, 7.46, 19.8], [1.49, 4.15, 19.8], [4.25, 0.28, 20.02], [4.25, 3.59, 20.02], [0.04, 5.8, 21.23], [2.39, 1.93, 21.24], [2.77, 3.88, 21.28], [2.77, 7.73, 21.28], [3.13, 5.81, 21.33], [5.48, 1.94, 21.38], [1.32, 7.49, 22.57], [1.32, 4.12, 22.57], [4.04, 0.28, 22.73], [4.04, 3.59, 22.73], [2.76, 5.81, 23.98], [0.3, 1.94, 23.95], [5.51, 3.88, 24.02], [5.51, 7.73, 24.02], [5.19, 5.81, 23.92], [2.74, 1.94, 24.06], [1.46, 7.62, 25.33], [1.46, 3.99, 25.33], [4.17, 7.73, 45.26], [0.02, 5.8, 44.2], [2.98, 7.73, 43.98], [2.6, 5.8, 44.1], [4.11, 7.73, 42.57], [1.3, 7.73, 42.63], [2.79, 5.8, 41.14], [0.12, 0.0, 41.19], [5.49, 5.79, 41.18], [1.35, 7.72, 39.75], [4.1, 7.72, 39.72], [0.04, 5.81, 38.29], [2.85, 0.03, 38.29], [2.73, 5.79, 38.3], [4.1, 7.72, 36.87], [1.35, 7.72, 36.84], [2.79, 5.81, 35.41], [0.09, 0.03, 35.42], [5.49, 5.79, 35.42], [1.35, 7.72, 33.99], [4.1, 7.72, 33.96], [0.04, 5.81, 32.54], [2.85, 0.03, 32.54], [2.73, 5.79, 32.54], [4.12, 7.74, 31.12], [1.36, 7.73, 31.07], [2.79, 5.81, 29.67], [0.07, 0.0, 29.67], [5.49, 5.8, 29.66], [1.36, 7.73, 28.24], [4.11, 0.02, 28.22], [0.02, 5.8, 26.8], [2.8, 7.73, 26.81], [2.81, 5.81, 26.77], [4.1, 0.09, 25.41], [4.17, 3.86, 45.26], [0.02, 1.93, 44.2], [2.98, 3.86, 43.98], [2.6, 1.93, 44.1], [4.11, 3.86, 42.57], [1.3, 3.86, 42.63], [2.79, 1.93, 41.14], [0.12, 3.87, 41.19], [5.49, 1.92, 41.18], [1.35, 3.85, 39.75], [4.1, 3.85, 39.72], [0.04, 1.94, 38.29], [2.85, 3.9, 38.29], [2.73, 1.92, 38.3], [4.1, 3.85, 36.87], [1.35, 3.85, 36.84], [2.79, 1.94, 35.41], [0.09, 3.9, 35.42], [5.49, 1.92, 35.42], [1.35, 3.85, 33.99], [4.1, 3.85, 33.96], [0.04, 1.94, 32.54], [2.85, 3.9, 32.54], [2.73, 1.92, 32.54], [4.12, 3.87, 31.12], [1.36, 3.87, 31.07], [2.78, 1.94, 29.67], [0.07, 3.87, 29.67], [5.51, 1.93, 29.66], [1.36, 3.88, 28.24], [4.11, 3.85, 28.22], [0.02, 1.93, 26.81], [2.8, 3.88, 26.81], [2.68, 1.94, 26.74], [4.1, 3.77, 25.41]], "relaxed_positions_A": [[3.78, 0.08, 6.58], [3.78, 3.79, 6.58], [2.92, 5.81, 7.44], [0.41, 1.94, 7.42], [5.37, 3.8, 7.62], [5.37, 0.08, 7.62], [5.37, 5.8, 7.6], [2.81, 1.94, 7.65], [1.53, 7.53, 8.7], [1.53, 4.08, 8.7], [4.35, 0.26, 9.21], [4.34, 3.6, 9.21], [0.09, 5.8, 10.15], [2.4, 1.93, 10.3], [2.76, 3.86, 10.31], [2.76, 0.01, 10.31], [3.11, 5.8, 10.28], [0.0, 1.93, 10.49], [1.26, 7.45, 11.56], [1.26, 4.16, 11.56], [4.0, 0.29, 11.84], [4.0, 3.58, 11.84], [2.73, 5.8, 12.97], [0.38, 1.94, 13.04], [0.0, 3.87, 13.08], [0.0, 0.0, 13.08], [5.13, 5.8, 13.12], [2.78, 1.94, 13.19], [1.51, 7.45, 14.32], [1.51, 4.16, 14.32], [4.27, 0.29, 14.58], [4.27, 3.58, 14.58], [0.03, 5.8, 15.7], [2.37, 1.94, 15.77], [2.76, 3.87, 15.81], [2.76, 0.0, 15.81], [3.14, 5.8, 15.86], [5.49, 1.94, 15.93], [1.25, 7.45, 17.05], [1.25, 4.16, 17.05], [4.0, 0.29, 17.31], [4.0, 3.58, 17.31], [2.73, 5.8, 18.44], [0.38, 1.94, 18.51], [0.0, 3.87, 18.55], [0.0, 0.0, 18.55], [5.13, 5.8, 18.59], [2.78, 1.94, 18.66], [1.49, 7.46, 19.8], [1.49, 4.15, 19.81], [4.25, 0.28, 20.03], [4.25, 3.59, 20.02], [0.04, 5.8, 21.22], [2.4, 1.94, 21.25], [2.77, 3.88, 21.27], [2.77, 7.73, 21.27], [3.13, 5.81, 21.33], [5.49, 1.94, 21.37], [1.31, 7.49, 22.57], [1.31, 4.12, 22.57], [4.05, 0.27, 22.73], [4.05, 3.6, 22.73], [2.76, 5.81, 23.95], [0.29, 1.94, 23.93], [5.51, 3.88, 24.0], [5.51, 7.73, 24.0], [5.2, 5.81, 23.91], [2.74, 1.94, 24.03], [1.47, 7.62, 25.31], [1.47, 3.99, 25.31], [4.17, 7.73, 45.24], [0.02, 5.8, 44.18], [2.98, 7.73, 43.96], [2.6, 5.8, 44.08], [4.11, 7.73, 42.55], [1.29, 7.73, 42.62], [2.79, 5.8, 41.12], [0.12, 0.0, 41.17], [5.48, 5.79, 41.16], [1.35, 7.72, 39.73], [4.1, 7.72, 39.7], [0.03, 5.81, 38.27], [2.85, 0.03, 38.28], [2.73, 5.79, 38.28], [4.1, 7.72, 36.85], [1.34, 7.72, 36.82], [2.79, 5.81, 35.39], [0.09, 0.03, 35.4], [5.49, 5.79, 35.4], [1.35, 7.72, 33.98], [4.1, 7.72, 33.94], [0.03, 5.81, 32.52], [2.85, 0.03, 32.52], [2.73, 5.79, 32.52], [4.12, 7.74, 31.11], [1.36, 7.73, 31.06], [2.79, 5.81, 29.65], [0.07, 0.0, 29.64], [5.5, 5.8, 29.64], [1.37, 7.73, 28.22], [4.12, 0.02, 28.21], [0.03, 5.8, 26.78], [2.81, 7.73, 26.78], [2.82, 5.81, 26.75], [4.11, 0.09, 25.39], [4.17, 3.86, 45.24], [0.02, 1.93, 44.18], [2.98, 3.86, 43.96], [2.6, 1.93, 44.08], [4.11, 3.86, 42.55], [1.29, 3.86, 42.62], [2.79, 1.93, 41.12], [0.12, 3.87, 41.17], [5.48, 1.92, 41.16], [1.35, 3.85, 39.73], [4.1, 3.85, 39.7], [0.03, 1.94, 38.27], [2.85, 3.9, 38.28], [2.73, 1.92, 38.28], [4.1, 3.85, 36.85], [1.34, 3.85, 36.82], [2.79, 1.94, 35.39], [0.09, 3.9, 35.4], [5.49, 1.92, 35.4], [1.35, 3.85, 33.98], [4.1, 3.85, 33.94], [0.03, 1.94, 32.52], [2.85, 3.9, 32.52], [2.73, 1.92, 32.52], [4.12, 3.87, 31.11], [1.36, 3.87, 31.06], [2.79, 1.94, 29.65], [0.07, 3.87, 29.64], [5.51, 1.93, 29.65], [1.37, 3.88, 28.22], [4.12, 3.85, 28.21], [0.02, 1.93, 26.79], [2.81, 3.88, 26.78], [2.69, 1.94, 26.72], [4.11, 3.78, 25.39]], "largest_force_eV_per_A": 0.022}, "notes_on_the_results": {"warnings": ["LaCrO₃'s bare levels, and so the dipole, are those of its partly filled plane, and may be far from a real surface's. So may the line-up, where the crystals hardly bond.", "BaTiO₃'s bare levels, and so the dipole, are those of its partly filled plane, and may be far from a real surface's. So may the line-up, where the crystals hardly bond."]}, "run_times": ["structure search with the learned potential PET-MAD and D3 (140 atoms): 443 s on 16 vCPUs (AMD EPYC).", "r²SCAN+rVV10 potentials and edges of a bulk crystal in our DFT code, 2 runs (5 to 20 atoms): 17 to 41 s each on 16 vCPUs (Intel Xeon).", "HSE06 band edges of a bulk crystal in our DFT code, 2 runs (5 to 20 atoms): 19 to 23 s each on 16 vCPUs (AMD EPYC, Intel Xeon).", "r²SCAN+rVV10 relaxation of a slab in our DFT code, 5 runs (70 to 140 atoms): 53 to 970 s each on 16 vCPUs (AMD EPYC, Intel Xeon).", "r²SCAN+rVV10 single point of a slab in our DFT code, 5 runs (70 to 140 atoms): 54 to 525 s each on 16 vCPUs (AMD EPYC, Intel Xeon)."]}